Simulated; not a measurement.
{"film": "amorphous In–La oxide (In:La = 5:1)", "defect": "one H in an oxygen vacancy", "series": "Single H atoms in oxygen vacancies in amorphous In–La oxide (In:La = 5:1), from site to site", "method": "Plane-wave PAW DFT in our DFT code, at the one k-point (¼, ¼, ¼) and at the film's own fixed lattice. r²SCAN found the structures, with the middle of a smooth cutoff at 330 eV in the searches and then at 540 eV. HSE06, DD-PBE0 and HISS are single points at those structures, at 510 eV. DD-PBE0 has 1/ε∞ = 0.245 of exact exchange, by the film's calculated ε∞, and HISS is a double range-separated hybrid. An even number of electrons was relaxed without spin, and then tested for a lower magnetic state in r²SCAN, but in the hybrids only at saddles with a narrow gap. \"HSE06, relaxed\" is no single point, but has each structure converged again in HSE06. At each charge DFT relaxed starting structures about the site, and for a full shell that stayed there a learned potential proposed more. The lowest form at the site was taken, which needn't be the lowest in the cell. Where hops were searched, it then settled, step by step, into any lower minimum that it reaches with its electrons kept, either over less than 0.2 eV or, if that minimum is no hop away, by a way no higher than its lowest hop. Values are for the settled form unless they say otherwise. Only forms with the H on metal were searched, and a hydroxyl beside trapped electrons may lie lower, as one did by 1.1 eV in r²SCAN in a cell of amorphous SnO₂. Further electrons count as the defect's if a metal within 4.2 Å of the H has a good share of them, so their trap may be a new bond beside it. Some starts at −1 moved metals, an O or the H by 1 to 3 Å to make room for one, and how fast such a form arises is unknown. The learned potential followed up only the first round of those starts, and only where that gave a new or lower form. A hop moves an O or H by over 1.5 Å to another site, or changes what an H is bonded to. It keeps any trapped electrons at every minimum and saddle on its way, and in r²SCAN has a barrier back of at least 0.15 eV. Its barrier is r²SCAN's highest saddle over the start, with no zero-point energy or correction for images. Where it has several, those within 0.1 eV of that one were tested too, and some lower ones, as where its prefactor is large. Its rate adds the waiting time over any of them that lengthens the wait by a quarter or more in some method. An untested one may still be the slowest. A rate is along that one way, and counts no time in any minimum but the start. A hop's end may fall further. A single hop may be undone, so these aren't the activation energies of diffusion. Climbing-image nudged elastic bands (NEBs) ran towards the likeliest neighbouring minima. A saddle was sought at each hump, and any that converged was relaxed down both sides, until saddles, or NEBs with no hump, joined the two ends, or a few rounds had run. The lowest hops found are given, with each sort of end in turn. Rates are from harmonic transition-state theory with quantum modes and no thermal expansion, times Skodje and Truhlar's tunnelling factor for a parabolic barrier. A prefactor is one saddle's rate divided by exp(−barrier/kT), so it includes the zero-point energy, which the barrier leaves out. Every method's rate has r²SCAN's prefactor, in which any other mode within 15 cm⁻¹ of zero counts as 15. The modes are the whole cell's, at the lower cutoff. Structures and charges are r²SCAN's. A metal counts as bonded to O and to H within 2.65 and 2.45 Å for In and 3.2 and 2.9 Å for La. A bond to O is broken or made if it passes that by 0.15 Å on both sides. Coordinates are in Å from the O, the vacant site, the H or the middle of two H.", "film's_making": "The film is modelled by 6 cubic and periodic cells of 150 atoms, with no surface and no hydrogen of their own. They're fully oxidised (In at +3, La at +3), so no cation dopes them, and they have no carriers. A learned potential cooled each from a melt, at 30 K/ps from 1,900 to 700 K, at no pressure. Its cations began mixed at random, and cells so small can't show whether they would separate. r²SCAN relaxed the cells to zero pressure, though a cube keeps a shear stress, mostly of 1 to 2 GPa, and aged them: it put a vacancy (neutral, and +2) or a proton at each O, or a hydride beside each metal atom, relaxed, undid that and relaxed again, and kept forms that were over 0.04 eV lower with no O–O or metal–metal bond. A wider search can still find lower ones. A sputtered or ALD film isn't made so, and its structure may differ.", "known_errors": "A random sample of defects was repeated, across some tens of amorphous oxides of In or Sn with various other cations. At the same structures, 55 r²SCAN barriers differed in VASP by 0.04 eV (root mean square; 5% of their mean). Against the RPA at the same structures, 227 barriers differed by 14% of their mean in r²SCAN, 8% in HSE06, 7% in DD-PBE0 and 18% in HISS (root mean squares). On average r²SCAN's were 7% lower, and HISS's 7% higher. The following tests are of the same methods in amorphous In–Ga–Zn oxides, and not in this film. At 34 sites r²SCAN's search was repeated with twice the effort and another seed. Of their 50 lowest barriers, 37 stayed within 0.05 eV. The rest moved by a median of 24%, and three several-fold, mostly as the defect began in another form. At the full cutoff and with opposite finite differences, 12 hops' r²SCAN prefactors moved by 0.08 of a decade (root mean square; 20%), but the harmonic approximation itself wasn't tested. Converged again in cells eight times as large, in r²SCAN at the lower cutoff, 61 barriers moved by 0.10 eV (root mean square; 12% of their mean), and most where the defect rearranges the film widely. Nine more had saddles whose filled level lay over r²SCAN's conduction edge or within 0.3 eV of it, and at least four of those ionised. Even with their electrons kept at the defect, the nine fell by 25% on average (17% in HSE06 at those structures), and two by over 75%.", "lab_check": "Nothing that this method gives for defects in this film has been checked against measurements. Against six measured amorphous oxides with Sn or Mg, HSE06's gaps were on average 31% too narrow, and HISS's and DD-PBE0's 12 and 15% off (root mean squares). What follows is of the same method in oxides of In, Ga and Zn alone. We found no measured barrier or rate that is known to be this defect's, so these values are unchecked. Models of films' anneals and transistors' drift that were built on like calculations have missed their tests against measurements.", "cell": {"atoms": "In50 La10 O90", "side_Å": 12.8, "film's_density_g/cm³": 6.82}, "site": "cell 1, site 89 (In4), an O that was chosen at random, apart from its cell's others", "charges": [{"charge": "+1", "start": {"vacant_O_site_in_the_perfect_film": {"its_metals_(and_how_many_O_each_has)": "In at 2.05 Å (5 O), In at 2.11 Å (6 O), In at 2.13 Å (5 O), In at 2.27 Å (6 O)", "Bader_charge_e": -1.31, "electron's_potential_energy_over_the_mean_at_O_eV": -0.1}, "hydrogen_is": "H on metal", "hydrogen": [{"nearest_O_Å": 2.475, "its_metals": "In at 1.80 Å (4 O), In at 2.11 Å (5 O), In at 2.26 Å (5 O)", "Bader_charge_e": -0.47}]}, "search": "36 relaxations at neighbouring places, 21 NEBs and 26 saddles", "hops": [{"hop": "from H on metal to a hydroxyl", "saddles_on_the_way": 1, "H_moves_Å": [1.46], "film's_change": {"furthest_move": "O by 0.62 Å", "move_over_0.5_Å": "1 O", "bonds_broken": "1 La–O"}, "saddle": {"its_unstable_mode_moves_most": "H", "hydrogen": [{"nearest_O_Å": 1.357, "next_O_Å": 2.75, "between_those_O_Å": 3.07, "nearest_O's_metals": "In at 2.11 Å (6 O), In at 2.12 Å (5 O), In at 2.18 Å (5 O)", "its_metals": "In at 1.95 Å (4 O), In at 2.14 Å (5 O), In at 2.41 Å (5 O)", "Bader_charge_e": 0.02}], "atoms_within_3.5_Å_of_the_moving_H_xyz": "H 0.00 0.00 0.00; O -0.18 -1.14 -0.70; In -0.13 1.58 1.14; In -1.94 -0.79 0.42; In 1.08 -1.98 0.86; O 1.70 0.93 -1.96; In 0.54 -0.77 -2.65; O -2.79 0.82 -0.61; O 2.82 -0.89 0.60; O -0.54 3.12 -0.35; O -0.80 -2.57 1.73; In 0.32 2.43 -2.16; O 1.88 2.53 0.89; O -2.17 -0.58 2.54; In 3.22 1.19 -0.02", "imaginary_wavenumber_cm⁻¹": 1161}, "end": {"hydrogen_is": "a hydroxyl", "hydrogen": [{"nearest_O_Å": 0.982, "next_O_Å": 2.24, "between_those_O_Å": 2.9, "nearest_O's_metals": "In at 2.16 Å (6 O), In at 2.25 Å (5 O), In at 2.26 Å (5 O)", "Bader_charge_e": 0.54}], "trapped_electrons": {"of_the_highest_filled_level": "In with 4 O has 22% (and gains 0.79 e), In with 5 O has 9% (and gains 0.27 e)", "closest_of_those_metals": "In–In at 2.86 Å, against 3.32 in the perfect film"}}, "end_over_the_start_eV": {"r²SCAN": 0.48, "HSE06": 0.33, "DD-PBE0": 0.34, "HISS": 0.46, "HSE06, relaxed": 0.34}, "barrier_eV": {"r²SCAN": 1.05, "HSE06": 1.01, "DD-PBE0": 1.02, "HISS": 1.17, "HSE06, relaxed": 1.02}, "barrier's_range_across_methods": {"eV": 0.17, "percent_of_their_mean": 16}, "zero-point_change_eV": -0.05, "rates": {"100 °C": {"prefactor_THz": 55.0, "log10_of_the_rate_per_second": {"r²SCAN": -0.4, "HSE06": 0.1, "DD-PBE0": 0.0, "HISS": -2.1, "HSE06, relaxed": 0.0}, "range_in_decades": 2.3, "H's_rate_over_D's": 3.2}, "250 °C": {"prefactor_THz": 23.0, "log10_of_the_rate_per_second": {"r²SCAN": 3.2, "HSE06": 3.7, "DD-PBE0": 3.6, "HISS": 2.1, "HSE06, relaxed": 3.5}, "range_in_decades": 1.6, "H's_rate_over_D's": 2.0}, "400 °C": {"prefactor_THz": 17.0, "log10_of_the_rate_per_second": {"r²SCAN": 5.4, "HSE06": 5.7, "DD-PBE0": 5.6, "HISS": 4.4, "HSE06, relaxed": 5.6}, "range_in_decades": 1.2, "H's_rate_over_D's": 1.7}}}, {"hop": "from H on metal to a hydroxyl", "saddles_on_the_way": 1, "H_moves_Å": [2.06], "film's_change": {"furthest_move": "In by 0.86 Å", "move_over_0.5_Å": "1 In and 1 O", "bonds_broken": "2 In–O", "bonds_made": "3 In–O"}, "saddle": {"its_unstable_mode_moves_most": "H", "hydrogen": [{"nearest_O_Å": 1.508, "its_metals": "In at 1.95 Å (4 O), In at 2.25 Å (4 O)", "Bader_charge_e": -0.14}], "atoms_within_3.5_Å_of_the_moving_H_xyz": "H 0.00 0.00 0.00; O -0.89 -0.42 1.14; In 0.88 1.70 -0.35; In -0.93 -0.58 -1.97; In 0.66 -1.26 2.29; O 0.43 -2.64 0.56; In 2.02 -1.75 -0.60; O -1.22 2.48 0.31; In -2.43 0.99 1.12; O 1.51 1.89 1.62; O 0.83 -1.52 -2.39; O -2.27 -1.86 -1.03; O -1.81 1.21 -2.25; O 2.70 -1.60 1.54", "imaginary_wavenumber_cm⁻¹": 1142}, "end": {"hydrogen_is": "a hydroxyl", "hydrogen": [{"nearest_O_Å": 0.977, "next_O_Å": 2.38, "between_those_O_Å": 2.66, "nearest_O's_metals": "In at 2.17 Å (5 O), In at 2.18 Å (5 O), La at 2.60 Å (8 O)", "Bader_charge_e": 0.5}], "trapped_electrons": {"of_the_highest_filled_level": "In with 4 O has 22% (and gains 0.77 e), In with 4 O has 8% (and gains 0.31 e)", "closest_of_those_metals": "In–In at 3.14 Å, against 3.32 in the perfect film"}}, "end_over_the_start_eV": {"r²SCAN": 0.23, "HSE06": 0.26, "DD-PBE0": 0.25, "HISS": 0.48, "HSE06, relaxed": 0.25}, "barrier_eV": {"r²SCAN": 1.19, "HSE06": 1.31, "DD-PBE0": 1.31, "HISS": 1.54, "HSE06, relaxed": 1.3}, "barrier's_range_across_methods": {"eV": 0.35, "percent_of_their_mean": 27}, "zero-point_change_eV": -0.09, "rates": {"100 °C": {"prefactor_THz": 680.0, "log10_of_the_rate_per_second": {"r²SCAN": -1.2, "HSE06": -2.8, "DD-PBE0": -2.8, "HISS": -6.0, "HSE06, relaxed": -2.8}, "range_in_decades": 4.8, "H's_rate_over_D's": 3.2}, "250 °C": {"prefactor_THz": 260.0, "log10_of_the_rate_per_second": {"r²SCAN": 3.0, "HSE06": 1.8, "DD-PBE0": 1.8, "HISS": -0.5, "HSE06, relaxed": 1.8}, "range_in_decades": 3.4, "H's_rate_over_D's": 2.1}, "400 °C": {"prefactor_THz": 180.0, "log10_of_the_rate_per_second": {"r²SCAN": 5.3, "HSE06": 4.4, "DD-PBE0": 4.5, "HISS": 2.7, "HSE06, relaxed": 4.5}, "range_in_decades": 2.7, "H's_rate_over_D's": 1.8}}}, {"hop": "H moves among the metals", "saddles_on_the_way": 1, "H_moves_Å": [4.07], "film's_change": {"furthest_move": "O by 1.38 Å", "move_over_0.5_Å": "5 O", "bonds_broken": "1 In–O and 1 La–O", "bonds_made": "6 In–O and 1 La–O"}, "saddle": {"its_unstable_mode_moves_most": "H", "hydrogen": [{"nearest_O_Å": 2.432, "its_metals": "In at 1.81 Å (4 O), In at 1.87 Å (5 O)", "Bader_charge_e": -0.44}], "atoms_within_3.5_Å_of_the_moving_H_xyz": "H 0.00 0.00 0.00; In 0.19 -0.66 -1.68; In -0.95 0.78 1.41; O 0.31 2.34 0.58; O 0.22 -0.70 2.33; O -0.94 -2.15 -0.71; O -0.02 1.31 -2.21; In 2.25 1.58 -0.32; O 2.32 -0.44 -1.52; O -2.52 -0.81 1.33; O 1.85 -2.49 0.82; La -0.59 -2.72 1.70; O 2.74 1.00 1.59; In 2.24 -0.95 2.35; In -0.39 3.12 -1.30; In -2.98 -1.51 -0.64", "imaginary_wavenumber_cm⁻¹": 98}, "end": {"hydrogen_is": "H on metal", "hydrogen": [{"nearest_O_Å": 2.486, "its_metals": "In at 1.86 Å (5 O), In at 2.14 Å (4 O)", "Bader_charge_e": -0.46}]}, "end_over_the_start_eV": {"r²SCAN": 1.03, "HSE06": 1.28, "DD-PBE0": 1.27, "HISS": 1.51}, "barrier_eV": {"r²SCAN": 1.7, "HSE06": 1.88, "DD-PBE0": 1.87, "HISS": 2.07, "HSE06, relaxed": 1.9}, "barrier's_range_across_methods": {"eV": 0.38, "percent_of_their_mean": 20}, "zero-point_change_eV": -0.04, "rates": {"100 °C": {"prefactor_THz": 20.0, "log10_of_the_rate_per_second": {"r²SCAN": -9.6, "HSE06": -12.1, "DD-PBE0": -12.0, "HISS": -14.7, "HSE06, relaxed": -12.3}, "range_in_decades": 5.1, "H's_rate_over_D's": 1.0}, "250 °C": {"prefactor_THz": 19.0, "log10_of_the_rate_per_second": {"r²SCAN": -3.1, "HSE06": -4.8, "DD-PBE0": -4.8, "HISS": -6.7, "HSE06, relaxed": -5.0}, "range_in_decades": 3.6, "H's_rate_over_D's": 1.0}, "400 °C": {"prefactor_THz": 19.0, "log10_of_the_rate_per_second": {"r²SCAN": 0.6, "HSE06": -0.8, "DD-PBE0": -0.7, "HISS": -2.2, "HSE06, relaxed": -0.9}, "range_in_decades": 2.8, "H's_rate_over_D's": 1.0}}, "notes": ["At the end, relaxing in HSE06 led to another structure, with a move of 0.5 Å, so that has no value."]}]}], "note_on_the_runs": "A run of rough relaxations has up to four, with the time of all and the steps of the longest.", "run_times": ["rough r²SCAN relaxations of a search, in our DFT code, 9 runs (150 atoms): 583 to 810 s each on 4 vCPUs (AMD EPYC).", "rough r²SCAN bands, with their saddles and descents, in our DFT code, 21 runs (150 atoms): 181 to 4,042 s each on 4 vCPUs (AMD EPYC, AMD EPYC 9755, Intel Xeon).", "r²SCAN saddle search and single point, in our DFT code, 3 runs (150 atoms): 246 to 280 s each on 8 vCPUs (AMD EPYC 9755).", "single points in HSE06, DD-PBE0, HISS, with the search for lower states, in our DFT code, 6 runs (150 atoms): 38 to 106 s each on one H100.", "HSE06 saddle search and single point, in our DFT code, 3 runs (150 atoms): 35 to 44 s each on one H100.", "r²SCAN relaxation and single point, in our DFT code, 3 runs (150 atoms): 186 to 267 s each on 8 vCPUs (AMD EPYC, AMD EPYC 9755).", "HSE06 relaxation and single point, in our DFT code, 3 runs (150 atoms): 23 to 40 s each on one H100.", "the whole cell's rough r²SCAN force constants, by finite differences, in our DFT code, 4 runs (150 atoms): 154 to 204 s each on one H100."]}